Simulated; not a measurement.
{"formula": "RaLaCuS3", "space_group": "Cmcm", "property": "band gap", "method": {"name": "HSE06, without phonons or spin–orbit coupling, but for the values that name the coupling", "program": "dft", "known_error": "In our tests on 80 compounds of Cu or Ag, HSE06 missed the measured gap by 0.35 eV on average, and was usually too narrow."}, "notes": ["The change that spin–orbit coupling makes to the gap is from HSE06 made self-consistent with it.", "Coordinates of k are in the reciprocal axes of the conventional cell.", "The remaining notes are on the crystal's structure and ground state.", "Nearly all the compounds of Ra from which the hull is built are copies of like elements' compounds, so a missing competing phase is likelier than usual."], "structure": {"cell": {"a": 4.17, "b": 13.728, "c": 10.754}, "sites": [["Ra", "4c", 0, 0.2579, 0.25], ["La", "4a", 0, 0, 0], ["Cu", "4c", 0, 0.5354, 0.25], ["S", "4c", 0, 0.9382, 0.25], ["S", "8f", 0, 0.3662, 0.5727]], "relaxed_in": "r²SCAN+rVV10", "starting_structure": "a guess, made by putting other elements into another crystal's structure, with its cell estimated from like compounds, by learned potentials and a fit to DFT's volumes"}, "values": {"band_gap_eV": 2.34, "gap_type": "indirect", "valence_top_at": "Γ", "conduction_bottom_at": "zone-boundary point k = (0, 1, 0)", "least_direct_gap_eV": 2.58, "least_direct_gap_at": "zone-boundary point k = (0, 1, 0)", "band_gap_with_spin_orbit_eV": 2.32, "least_direct_gap_with_spin_orbit_eV": 2.58}, "ground_state": {"method": "r²SCAN+rVV10", "program": "dft", "energy_above_hull_meV_per_atom": 0, "band_gap_eV": 1.63, "band_gap_with_spin_orbit_eV": 1.63, "magnetic_order": "none"}, "run_times": {"this_property": ["HSE06 single point with band energies (12 atoms, 48 k-points, bands at 1 k-point): 69 s on 32 vCPUs (Intel Xeon).", "HSE06 single point (12 atoms, 12 k-points): 37 s on 16 vCPUs (Intel Xeon).", "HSE06+SOC single point (12 atoms, 12 k-points): 2.0 min on 32 vCPUs (AMD EPYC).", "Together these used 1.9 vCPU-hours."]}}